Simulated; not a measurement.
{"property": "migration barrier, by several methods", "host": "BeO", "host_structure": "wurtzite", "defect": "vacancy of O", "charge": 2, "unpaired_electrons": 0, "definition": "One hop of an atom of O into the fully charged vacancy, over the shortest distance between two sites of that element (in r²SCAN's perfect crystal, 2.68 Å), counted from the lower of its two ends. It had one elastic band, and no other path or form was sought, so it needn't be the barrier to long-range diffusion. That charge needn't be the stable one. This hop runs at 35° to the c axis, which lies along z.", "in_every_method": "The structures are r²SCAN's, in fixed supercells on the host's r²SCAN lattice, and the other methods' values are at those. A method shares the doubts of those that it builds on. There is no zero-point, thermal or spin–orbit term, and the two functionals have no added dispersion term. The supercells have no spin polarisation. A charged cell has a uniform background, and no correction, which would nearly cancel in a barrier.", "check_against_measurements": "The measured barriers were in cubic halides, LiH, MgO and SrTiO₃, and all but one were under 1 eV, so they say little of other oxides, nitrides or higher charges, whose errors may be several times as large.", "methods": [{"method": "r²SCAN", "program": "dft", "how": "Plane-wave PAW DFT at 520 eV, in 432 sites. The structures were relaxed with Γ alone, and the value is from single points with one mean-value k-point.", "known_error": "It missed 18 measured barriers of vacancies in simple salts and oxides by 0.10 eV on average (at worst 0.34 too low).", "barrier_eV": 2.24, "energies_of_the_band's_images_as_relaxed_eV": [0.0, 0.6, 1.38, 2.24, 1.73, 0.43, 0.0]}, {"method": "HSE06", "program": "dft", "how": "r²SCAN's value, plus the change from r²SCAN to HSE06 in self-consistent single points, in 144 sites at 520 eV with 2×2×2 k-points.", "known_error": "It missed 18 measured barriers of vacancies in simple salts and oxides by 0.12 eV on average (at worst 0.38 too low).", "barrier_eV": 2.24}, {"method": "RPA+ on r²SCAN's orbitals", "program": "dft", "how": "r²SCAN's value, plus the change from r²SCAN to exact exchange with random-phase correlation and a local short-range correction, evaluated once on r²SCAN's orbitals. That is for the whole cell of 144 sites at 500 eV, without the cores' correlation, at the one k-point (½, ½, 0).", "known_error": "It missed 18 measured barriers of vacancies in simple salts and oxides by 0.09 eV on average (at worst 0.33 too low). Another k-point moved its change by up to 0.24 eV in a test with a small gap, and by 0.03 or less in four others.", "barrier_eV": 2.29, "each_run_with_its_scf": ["18.3 minutes on 32 vCPUs, with 24 GiB", "16.1 minutes on 32 vCPUs, with 25 GiB"]}, {"method": "RPA+ on HSE06's orbitals", "program": "dft", "how": "HSE06's value, plus the change from HSE06 to exact exchange with random-phase correlation and a local short-range correction, evaluated once on HSE06's orbitals. That is for the whole cell of 144 sites at 500 eV, without the cores' correlation, at the one k-point (½, ½, 0).", "known_error": "It missed 18 measured barriers of vacancies in simple salts and oxides by 0.09 eV on average (at worst 0.34 too low). Other k-points moved its change by up to 0.05 eV in five hops in Si and Ge.", "barrier_eV": 2.3, "each_run_with_its_scf": ["20.4 minutes on 32 vCPUs, with 31 GiB", "19.2 minutes on 32 vCPUs, with 31 GiB"]}, {"method": "CCSD(T) embedded in RPA+", "program": "dft", "how": "The value in RPA+ on HSE06's orbitals, plus the change when coupled cluster with singles, doubles and perturbative triples replaces it for 48 electrons on and around 6 O and 5 Be, in the same cell and at the same k-point. It keeps about 8 to 11 virtual natural orbitals for each occupied one, with an MP2 correction for more. The rest of the crystal stays in RPA+.", "known_error": "It missed 18 measured barriers of vacancies in simple salts and oxides by 0.09 eV on average (at worst 0.34 too low). A larger region or more virtual orbitals moved it by up to 0.03 eV in five simple closed-shell hops.", "barrier_eV": 2.28, "each_run_with_its_scf_and_rpa": ["42.9 minutes on 32 vCPUs, with 36 GiB", "45.1 minutes on 32 vCPUs, with 36 GiB"]}], "warnings_in_those_runs": {"correlation_precision": "With these settings, the correlated method runs partly below double precision."}, "structures": {"about": "r²SCAN's places in the smaller cell, in Å, of the atoms near the change, at the minimum and then at the saddle, where like atoms are paired by nearness. A star marks CCSD(T)'s region.", "unit_cell_ang": [[2.69, 0.0, 0.0], [-1.345, 2.33, 0.0], [0.0, 0.0, 4.37]], "supercell_ang": [[0.0, 9.319, 0.0], [-8.071, -4.66, 0.0], [0.0, 0.0, 13.109]], "atoms": ["O* 0.00 0.00 0.00 → 0.65 -0.38 1.37", "Be* 1.35 -0.78 -0.06 → 1.57 -0.91 0.37", "Be* -0.33 0.19 2.86 → -0.16 0.09 2.61", "Be* 0.01 1.56 0.52 → 0.05 1.76 0.71", "Be* -1.34 -0.78 0.52 → -1.49 -0.92 0.72", "Be* -0.05 0.03 -1.70 → 0.02 -0.01 -2.21", "O* -1.33 -0.77 2.20 → -1.51 -0.79 2.28", "O* 0.00 1.54 2.20 → -0.07 1.70 2.27", "O* 1.35 -2.34 0.00 → 1.40 -2.40 -0.05", "O* 2.70 0.00 0.00 → 2.77 -0.02 -0.05", "O* 1.35 -0.78 -2.10 → 1.37 -0.79 -2.18", "O -1.35 -0.78 -2.18 → -1.32 -0.79 -2.18", "O 0.00 1.56 -2.18 → 0.03 1.54 -2.18", "O -2.68 0.00 0.01 → -2.62 -0.02 0.03", "O -1.34 2.32 0.01 → -1.29 2.28 0.03", "O 1.35 2.32 0.01 → 1.36 2.30 0.03", "O -1.34 -2.33 0.02 → -1.31 -2.32 0.03", "Be 1.35 -2.72 2.86 → 1.31 -2.61 2.82", "Be 3.03 0.19 2.86 → 2.92 0.17 2.82", "Be 0.00 -3.11 0.52 → 0.03 -3.11 0.54", "O 0.01 -3.11 2.20 → -0.02 -3.10 2.20", "Be 2.69 1.56 0.52 → 2.71 1.53 0.54", "O 2.70 1.54 2.20 → 2.67 1.57 2.20", "O 0.00 0.00 4.36 → 0.00 0.00 4.30", "Be -2.69 1.55 0.53 → -2.66 1.54 0.57", "Be -1.34 -2.33 2.75 → -1.39 -2.33 2.78", "Be -2.69 0.00 -1.65 → -2.66 -0.01 -1.64", "Be -1.35 2.33 -1.65 → -1.32 2.31 -1.64", "Be 1.35 2.33 -1.65 → 1.37 2.32 -1.65", "Be -1.35 -2.34 -1.65 → -1.32 -2.35 -1.65", "Be 1.35 2.33 2.75 → 1.33 2.37 2.78", "Be 1.35 -2.40 -1.70 → 1.37 -2.39 -1.69", "Be 2.75 0.03 -1.70 → 2.75 0.00 -1.69"]}, "run_times": ["r²SCAN relaxation of the crystal, in the DFT code (4 atoms): 8 s on 16 vCPUs (AMD EPYC).", "r²SCAN relaxation, in the DFT code, 4 runs (143 to 431 atoms): 24 to 57 s each on 16 vCPUs (AMD EPYC).", "r²SCAN elastic band, in the DFT code, 2 runs (143 to 431 atoms): 38 to 127 s each on 32 vCPUs (AMD EPYC).", "r²SCAN single point, in the DFT code, 4 runs (143 to 431 atoms): 17 to 47 s each on 16 vCPUs (AMD EPYC).", "HSE06 single point, in the DFT code, 2 runs (143 atoms): 68 to 78 s each on 16 vCPUs (AMD EPYC).", "RPA+ single point on r²SCAN's orbitals, in the DFT code, 2 runs (143 atoms): 966 to 1,100 s each on 32 vCPUs (AMD EPYC).", "RPA+ single point on HSE06's orbitals, in the DFT code, 2 runs (143 atoms): 1,152 to 1,226 s each on 32 vCPUs (AMD EPYC).", "CCSD(T) within RPA+ single point on HSE06's orbitals, in the DFT code, 2 runs (143 atoms): 2,575 to 2,706 s each on 32 vCPUs (AMD EPYC)."]}